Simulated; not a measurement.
{"formula": "Fr2CdZn3F12", "space_group": "R-3m", "property": "Bader charges", "method": {"name": "r²SCAN, with Bader's analysis of the density", "program": "our DFT code", "known_error": "In our tests on over 100 crystals, our DFT code's and VASP's mean charges of an element differed by 0.01 e in the median, and by about 0.3 e at most, in perchlorates, where our DFT code's match a calculation with all the electrons."}, "notes": ["A Bader charge is not an oxidation state: in a salt it's usually smaller, and in an alloy it also counts how the atoms share the space.", "Our own script averages the atoms' charges, and gives any maximum of the density on a bond between two like atoms of a non-metal or metalloid to those atoms.", "Electrons between the atoms, as in an electride, count as an atom's unless the density has a maximum there.", "The values leave out spin–orbit coupling.", "The remaining notes are on the crystal's structure and ground state.", "Nearly all the compounds of Fr from which the hull is built are copies of like elements' compounds, so a missing competing phase is likelier than usual.", "Without a U, r²SCAN can turn an insulating oxide or halide with moments into a metal.", "r²SCAN can give a metal moments that are too large, or that the real one lacks, and can choose the wrong order."], "caution": "The crystal's structure or ground state is in some doubt; see the notes after the results.", "values": {"mean_charges_e": {"Fr": 0.96, "Cd": 1.56, "Zn": 1.68, "F": -0.71}, "mean_basin_volumes_Å3": {"Fr": 41.2, "Cd": 13.8, "Zn": 7.5, "F": 14.5}}, "structure": {"cell": {"a": 7.427, "c": 18.409}, "sites": [["Fr", "6c", 0, 0, 0.3833], ["Cd", "3a", 0, 0, 0], ["Zn", "9d", 0.5, 0, 0.5], ["F", "18h", 0.1278, 0.8722, 0.1786], ["F", "18h", 0.1449, 0.8551, 0.9374]], "relaxed_in": "r²SCAN", "starting_structure": "a guess, made by putting other elements into another crystal's structure, with its cell estimated from like compounds, by learned potentials and a fit to DFT's volumes"}, "ground_state": {"method": "r²SCAN", "program": "our DFT code", "energy_above_hull_meV_per_atom": 0, "magnetic_order": "ferromagnetic", "kind_of_order_is_decided_in_this_method": false}, "notes_on_the_results": {"notes": ["The remaining notes are on the crystal's structure and ground state.", "The magnetic order is undecided, since the lowest states are too close to rank with confidence.", "The ground state's Fermi level lies about 0.6 eV below a gap of about 4.9 eV, with 2 holes between them for every 18 atoms."]}, "run_times": {"this_property": ["Our DFT code, r²SCAN single point with Bader charges (18 atoms, 400 k-points, spin-polarised): 48 s on 16 vCPUs (Intel Xeon)."]}}